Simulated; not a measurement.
{"film": "amorphous SnO₂", "defect": "an oxygen vacancy", "series": "Oxygen vacancies in amorphous SnO₂, from site to site", "method": "Plane-wave PAW DFT in our DFT code, at the one k-point (¼, ¼, ¼) and at the film's own fixed lattice. r²SCAN found the structures, with the middle of a smooth cutoff at 330 eV in the searches and then at 540 eV. HSE06, DD-PBE0 and HISS are single points at those structures, at 510 eV. DD-PBE0 has 1/ε∞ = 0.259 of exact exchange, by the film's calculated ε∞, and HISS is a double range-separated hybrid. An even number of electrons was relaxed without spin, and then tested for a lower magnetic state in r²SCAN, but in the hybrids only at saddles with a narrow gap. \"HSE06, relaxed\" is no single point, but has each structure converged again in HSE06. At each charge DFT relaxed starting structures about the site, and for a full shell that stayed there a learned potential proposed more. The lowest form at the site was taken, which needn't be the lowest in the cell. Where hops were searched, it then settled, step by step, into any lower minimum that it reaches with its electrons kept, either over less than 0.2 eV or, if that minimum is no hop away, by a way no higher than its lowest hop. Values are for the settled form unless they say otherwise. A vacancy lies at that O site of the perfect film which is left over when all O are matched to those by the least movement, so it can move while trapped electrons stay on some of the same metals. An ionised one often settles at another site, and its main level then includes that move. Annealing, which wasn't done, would let an ionised one find lower sites and the glass close up further about it, and so raise its levels. Where no other start held two electrons, some moved metals or an O by 1 to 3 Å to make room for them, and how fast such a form arises is unknown. A hop moves an O or H by over 1.5 Å to another site, or changes what an H is bonded to. It keeps any trapped electrons at every minimum and saddle on its way, and in r²SCAN has a barrier back of at least 0.15 eV. Its barrier is r²SCAN's highest saddle over the start, with no zero-point energy or correction for images. Where it has several, those within 0.1 eV of that one were tested too, and some lower ones, as where its prefactor is large. Its rate adds the waiting time over any of them that lengthens the wait by a quarter or more in some method. An untested one may still be the slowest. A rate is along that one way, and counts no time in any minimum but the start. A hop's end may fall further. A single hop may be undone, so these aren't the activation energies of diffusion. Climbing-image nudged elastic bands (NEBs) ran towards the likeliest neighbouring minima. A saddle was sought at each hump, and any that converged was relaxed down both sides, until saddles, or NEBs with no hump, joined the two ends, or a few rounds had run. The lowest hops found are given, with each sort of end in turn. Rates are from harmonic transition-state theory with quantum modes and no thermal expansion, times Skodje and Truhlar's tunnelling factor for a parabolic barrier. A prefactor is one saddle's rate divided by exp(−barrier/kT), so it includes the zero-point energy, which the barrier leaves out. Every method's rate has r²SCAN's prefactor, in which any other mode within 15 cm⁻¹ of zero counts as 15. The modes are the whole cell's, at the lower cutoff. Structures and charges are r²SCAN's. A metal counts as bonded to O and to H within 2.6 and 2.35 Å for Sn. A bond to O is broken or made if it passes that by 0.15 Å on both sides. Coordinates are in Å from the O, the vacant site, the H or the middle of two H.", "film's_making": "The film is modelled by 6 cubic and periodic cells of 156 atoms, with no surface and no hydrogen of their own. They're fully oxidised (Sn at +4), so no cation dopes them, and they have no carriers. A learned potential cooled each from a melt, at 30 K/ps from 1,900 to 700 K, at no pressure. r²SCAN relaxed the cells to zero pressure, though a cube keeps a shear stress, mostly of 1 to 2 GPa, and aged them: it put a vacancy (neutral, and +2) or a proton at each O, or a hydride beside each metal atom, relaxed, undid that and relaxed again, and kept forms that were over 0.04 eV lower with no O–O or metal–metal bond. A wider search can still find lower ones. A sputtered or ALD film isn't made so, and its structure may differ.", "known_errors": "A random sample of defects was repeated, across some tens of amorphous oxides of In or Sn with various other cations. At the same structures, 55 r²SCAN barriers differed in VASP by 0.04 eV (root mean square; 5% of their mean). Against the RPA at the same structures, 227 barriers differed by 14% of their mean in r²SCAN, 8% in HSE06, 7% in DD-PBE0 and 18% in HISS (root mean squares). On average r²SCAN's were 7% lower, and HISS's 7% higher. The following tests are of the same methods in amorphous In–Ga–Zn oxides, and not in this film. At 34 sites r²SCAN's search was repeated with twice the effort and another seed. Of their 50 lowest barriers, 37 stayed within 0.05 eV. The rest moved by a median of 24%, and three several-fold, mostly as the defect began in another form. At the full cutoff and with opposite finite differences, 12 hops' r²SCAN prefactors moved by 0.08 of a decade (root mean square; 20%), but the harmonic approximation itself wasn't tested. Converged again in cells eight times as large, in r²SCAN at the lower cutoff, 61 barriers moved by 0.10 eV (root mean square; 12% of their mean), and most where the defect rearranges the film widely. Nine more had saddles whose filled level lay over r²SCAN's conduction edge or within 0.3 eV of it, and at least four of those ionised. Even with their electrons kept at the defect, the nine fell by 25% on average (17% in HSE06 at those structures), and two by over 75%. ", "lab_check": "Nothing that this method gives for defects in this film has been checked against measurements. Against six measured amorphous oxides with Sn or Mg, HSE06's gaps were on average 31% too narrow, and HISS's and DD-PBE0's 12 and 15% off (root mean squares). What follows is of the same method in oxides of In, Ga and Zn alone. We found no measured barrier or rate that is known to be this defect's, so these values are unchecked. Models of films' anneals and transistors' drift that were built on like calculations have missed their tests against measurements.", "cell": {"atoms": "Sn52 O104", "side_Å": 12.68, "film's_density_g/cm³": 6.41}, "site": "cell 1, site 82 (Sn3), an O that was chosen at random, apart from its cell's others", "charges": [{"charge": "+2", "start": {"vacant_O_site_in_the_perfect_film,_which_isn't_the_chosen_one": {"its_metals_(and_how_many_O_each_has)": "Sn at 2.01 Å (6 O), Sn at 2.09 Å (5 O), Sn at 2.11 Å (6 O)", "Bader_charge_e": -1.29, "electron's_potential_energy_over_the_mean_at_O_eV": 0.16}}, "search": "23 relaxations at neighbouring places, 134 NEBs and 143 saddles", "hops": [{"hop": "the vacancy moves", "saddles_on_the_way": 3, "film's_change": {"furthest_move": "O by 3.36 Å", "move_over_0.5_Å": "11 O and 5 Sn", "bonds_broken": "10 Sn–O", "bonds_made": "13 Sn–O"}, "saddle": {"its_unstable_mode_moves_most": "O", "moving_O's_metals": "Sn at 1.92 Å (5 O), Sn at 2.05 Å (7 O)", "atoms_within_3.5_Å_of_the_moving_O_xyz": "O 0.00 0.00 0.00; Sn -0.20 1.90 0.26; Sn -1.56 -0.61 -1.18; O -0.04 -2.18 -1.21; O 1.28 -1.42 1.63; O -1.77 1.48 -1.16; O -1.72 -1.80 0.79; O 0.17 0.30 -2.59; Sn 1.55 -1.05 -1.96; O 1.26 1.82 1.66; Sn 0.06 -2.80 0.79; O 1.01 2.79 -1.01; Sn 1.53 0.22 2.84", "imaginary_wavenumber_cm⁻¹": 85}, "end": {"metals_about_the_emptied_site": "Sn3"}, "end_over_the_start_eV": {"r²SCAN": -0.58, "HSE06": -0.19, "DD-PBE0": -0.15, "HISS": 0.31, "HSE06, relaxed": -0.2}, "barrier_eV": {"r²SCAN": 1.1, "HSE06": 1.42, "DD-PBE0": 1.45, "HISS": 1.92, "HSE06, relaxed": 1.41}, "barrier's_range_across_methods": {"eV": 0.81, "percent_of_their_mean": 56}, "zero-point_change_eV": -0.09, "rates": {"100 °C": {"prefactor_THz": 120.0, "log10_of_the_rate_per_second": {"r²SCAN": -0.8, "HSE06": -5.1, "DD-PBE0": -5.5, "HISS": -11.8, "HSE06, relaxed": -4.9}, "range_in_decades": 11.0}, "250 °C": {"prefactor_THz": 78.0, "log10_of_the_rate_per_second": {"r²SCAN": 3.3, "HSE06": 0.2, "DD-PBE0": -0.1, "HISS": -4.6, "HSE06, relaxed": 0.4}, "range_in_decades": 7.8}, "400 °C": {"prefactor_THz": 64.0, "log10_of_the_rate_per_second": {"r²SCAN": 5.6, "HSE06": 3.2, "DD-PBE0": 2.9, "HISS": -0.5, "HSE06, relaxed": 3.3}, "range_in_decades": 6.1}}}, {"hop": "the vacancy moves", "saddles_on_the_way": 3, "at_the_highest": "a rearrangement on the way", "film's_change": {"furthest_move": "O by 2.20 Å", "move_over_0.5_Å": "11 O and 4 Sn", "bonds_broken": "10 Sn–O", "bonds_made": "12 Sn–O"}, "saddle": {"its_unstable_mode_moves_most": "O", "moving_O's_metals": "Sn at 2.05 Å (5 O), Sn at 2.19 Å (6 O), Sn at 2.54 Å (6 O)", "atoms_within_3.5_Å_of_the_moving_O_xyz": "O 0.00 0.00 0.00; Sn 1.16 0.60 1.58; Sn 0.07 1.88 -1.11; Sn -0.09 -2.51 -0.38; O 1.54 2.08 0.21; O -1.99 -1.80 -0.25; O -0.27 -1.59 -2.21; Sn -2.10 -0.51 -1.81; O 1.17 0.90 -2.45; O 2.93 -0.31 0.93; O 0.51 -0.42 3.05; O -1.52 1.30 -2.44; O -1.31 2.94 -0.08; O -0.05 -3.02 1.57; O -3.32 0.69 -0.51", "imaginary_wavenumber_cm⁻¹": 72}, "end": {"metals_about_the_emptied_site": "Sn3"}, "end_over_the_start_eV": {"r²SCAN": 0.82, "HSE06": 1.33, "DD-PBE0": 1.38, "HISS": 1.96, "HSE06, relaxed": 1.31}, "barrier_eV": {"r²SCAN": 1.16, "HSE06": 1.68, "DD-PBE0": 1.72, "HISS": 2.35, "HSE06, relaxed": 1.64}, "barrier's_range_across_methods": {"eV": 1.19, "percent_of_their_mean": 70}, "zero-point_change_eV": -0.19, "rates": {"100 °C": {"prefactor_THz": 24000.0, "log10_of_the_rate_per_second": {"r²SCAN": 0.7, "HSE06": -6.3, "DD-PBE0": -6.9, "HISS": -15.4, "HSE06, relaxed": -5.8}, "range_in_decades": 16.1}, "250 °C": {"prefactor_THz": 10000.0, "log10_of_the_rate_per_second": {"r²SCAN": 4.8, "HSE06": -0.1, "DD-PBE0": -0.6, "HISS": -6.7, "HSE06, relaxed": 0.2}, "range_in_decades": 11.5}, "400 °C": {"prefactor_THz": 6900.0, "log10_of_the_rate_per_second": {"r²SCAN": 7.2, "HSE06": 3.3, "DD-PBE0": 2.9, "HISS": -1.8, "HSE06, relaxed": 3.6}, "range_in_decades": 8.9}}, "notes": ["Its prefactor is unusually large, as the modes are much softer at the saddle. The harmonic rate may be too high, or another of its saddles may limit it."]}, {"hop": "the vacancy moves", "saddles_on_the_way": 3, "at_the_highest": "a rearrangement on the way", "film's_change": {"furthest_move": "O by 2.16 Å", "move_over_0.5_Å": "17 O and 8 Sn", "bonds_broken": "11 Sn–O", "bonds_made": "12 Sn–O"}, "saddle": {"its_unstable_mode_moves_most": "O", "moving_O's_metals": "Sn at 2.06 Å (6 O), Sn at 2.07 Å (5 O)", "atoms_within_3.5_Å_of_the_moving_O_xyz": "O 0.00 0.00 0.00; Sn 0.48 -1.21 -1.59; Sn -0.82 1.86 0.38; O 0.88 0.70 -2.34; O 0.68 -2.52 0.25; O 1.14 2.33 0.61; Sn 2.22 1.33 -0.70; O -2.49 0.92 1.24; O -1.38 -1.64 -2.06; Sn -2.70 -1.06 0.80; O -1.08 2.59 -1.43; O -1.56 -1.68 2.32", "imaginary_wavenumber_cm⁻¹": 176}, "end": {"metals_about_the_emptied_site": "Sn3"}, "end_over_the_start_eV": {"r²SCAN": 0.99, "HSE06": 1.16, "DD-PBE0": 1.2, "HISS": 1.62, "HSE06, relaxed": 1.09}, "barrier_eV": {"r²SCAN": 1.46, "HSE06": 1.7, "DD-PBE0": 1.74, "HISS": 2.2, "HSE06, relaxed": 1.68}, "barrier's_range_across_methods": {"eV": 0.74, "percent_of_their_mean": 42}, "zero-point_change_eV": -0.09, "rates": {"100 °C": {"prefactor_THz": 67.0, "log10_of_the_rate_per_second": {"r²SCAN": -5.9, "HSE06": -9.2, "DD-PBE0": -9.7, "HISS": -15.9, "HSE06, relaxed": -8.9}, "range_in_decades": 10.0}, "250 °C": {"prefactor_THz": 42.0, "log10_of_the_rate_per_second": {"r²SCAN": -0.4, "HSE06": -2.8, "DD-PBE0": -3.1, "HISS": -7.6, "HSE06, relaxed": -2.6}, "range_in_decades": 7.2}, "400 °C": {"prefactor_THz": 34.0, "log10_of_the_rate_per_second": {"r²SCAN": 2.6, "HSE06": 0.8, "DD-PBE0": 0.5, "HISS": -3.0, "HSE06, relaxed": 1.0}, "range_in_decades": 5.6}}}]}, {"charge": "0", "start": {"vacant_O_site_in_the_perfect_film": {"its_metals_(and_how_many_O_each_has)": "Sn at 2.03 Å (5 O), Sn at 2.10 Å (6 O), Sn at 2.15 Å (6 O)", "Bader_charge_e": -1.28, "electron's_potential_energy_over_the_mean_at_O_eV": -0.52}, "trapped_electrons": {"of_the_highest_filled_level": "Sn with 4 O has 34% (and gains 0.98 e)"}}, "search": "15 relaxations at neighbouring places, 18 NEBs and 15 saddles", "ionising": "It can give electrons to the conduction band. In r²SCAN the lowest such way found has its top 0.53 eV over the start. That is only an upper bound, and has no rate, since the band lies well over its true edge at this k-point. That way is lower than any hop that was found at this charge, so in r²SCAN it would probably ionise first.", "hops": [{"hop": "the vacancy moves", "saddles_on_the_way": 1, "film's_change": {"furthest_move": "O by 2.34 Å", "move_over_0.5_Å": "1 O", "bonds_broken": "2 Sn–O", "bonds_made": "2 Sn–O"}, "saddle": {"its_unstable_mode_moves_most": "O", "moving_O's_metals": "Sn at 2.08 Å (5 O), Sn at 2.19 Å (6 O), Sn at 2.39 Å (5 O)", "atoms_within_3.5_Å_of_the_moving_O_xyz": "O 0.00 0.00 0.00; Sn 2.03 -0.45 -0.06; Sn -1.39 -0.31 1.66; Sn -1.76 0.43 -1.55; O -2.56 0.76 0.26; O -0.89 -2.31 1.11; O 2.23 1.39 -0.95; O -2.15 -1.51 -1.32; Sn 0.48 2.72 1.09; O -0.52 1.45 -2.63; O 2.01 -1.96 1.31; Sn -0.72 -2.97 -0.81; O -1.37 1.72 2.34; O -0.21 -0.93 3.17; O 3.09 0.53 1.40", "imaginary_wavenumber_cm⁻¹": 138}, "end": {"trapped_electrons": {"of_the_highest_filled_level": "Sn with 5 O has 24% (and gains 0.78 e), Sn with 5 O has 10% (and gains 0.34 e)", "closest_of_those_metals": "Sn–Sn at 3.14 Å, against 3.54 in the perfect film"}, "metals_about_the_emptied_site": "Sn3"}, "end_over_the_start_eV": {"r²SCAN": -0.27, "HSE06": -0.29, "DD-PBE0": -0.29, "HISS": -0.3, "HSE06, relaxed": -0.3}, "barrier_eV": {"r²SCAN": 0.83, "HSE06": 1.13, "HSE06, relaxed": 1.11}, "barrier's_range_across_methods": {"eV": 0.3, "percent_of_their_mean": 30}, "zero-point_change_eV": -0.08, "notes": ["At the saddle, in DD-PBE0 and HISS, the electrons lie in the conduction band, so there is no value.", "At the saddle, in r²SCAN, HSE06 and relaxed HSE06, the highest filled level lies over the conduction edge or within 0.3 eV of it, so in a larger cell the band may take its electrons.", "At the saddle, in HSE06, DD-PBE0 and HISS, two electrons are unpaired, though the structure was found without spin.", "At the saddle, the program warns of gap_may_close in HSE06, DD-PBE0 and HISS."]}], "notes": ["The search went on past any minimum in which its electrons stayed on the same two metals, or in the same lone pair of a Sn, Sb or Ge, and counted that as its own site."]}], "note_on_the_runs": "A run of rough relaxations has up to four, with the time of all and the steps of the longest.", "run_times": ["rough r²SCAN relaxations of a search, in our DFT code, 11 runs (155 atoms): 235 to 2,627 s each on 4 vCPUs (AMD EPYC, Intel Xeon).", "rough r²SCAN bands, with their saddles and descents, in our DFT code, 152 runs (155 atoms): 154 to 4,822 s each on 4 vCPUs (AMD EPYC, Intel Xeon).", "r²SCAN saddle search and single point, in our DFT code, 5 runs (155 atoms): 288 to 1,257 s each on 8 vCPUs (AMD EPYC, Intel Xeon).", "single points in HSE06, DD-PBE0, HISS, with the search for lower states, in our DFT code, 8 runs (155 atoms): 34 to 247 s each on one H100.", "HSE06 saddle search and single point, in our DFT code, 4 runs (155 atoms): 28 to 39 s each on one H100.", "r²SCAN relaxation and single point, in our DFT code, 4 runs (155 atoms): 150 to 594 s each on 8 vCPUs (AMD EPYC, Intel Xeon).", "HSE06 relaxation and single point, in our DFT code, 4 runs (155 atoms): 21 to 34 s each on one H100.", "the whole cell's rough r²SCAN force constants, by finite differences, in our DFT code, 8 runs (155 atoms): 142 to 193 s each on one H100.", "single points in r²SCAN, HSE06, DD-PBE0, HISS, with the search for lower states, in our DFT code, 4 runs (155 atoms): 39 to 51 s each on one H100."]}